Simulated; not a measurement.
{"what": "Reduction of Sn(IV) with 1 × chloride, at a net charge of −2, to Sn(II), with a proton for each electron", "ligand": {"name": "chloride", "as_a_neutral_molecule": "HCl", "SMILES_without_its_movable_protons,_and_with_its_donors_numbered": "[Cl-:1]"}, "about": "An equilibrium in water at 25 °C and infinite dilution, of the sort that decides what wet etches, cleans and polishes dissolve and keep in solution. A complex here has one central atom, and is given in its lowest form found, with whatever number of bound waters that has. Ions and ligands are crossed to fill series, so many of these species would really precipitate, polymerise or react further, or form too slowly to be seen, and none of that is considered.", "series": ["Reduction of M(IV) with 1 × chloride, at a net charge of −2, to M(II), with a proton for each electron", "Reduction of Sn(IV) with 1 × L, at a net charge of −2, to Sn(II), with a proton for each electron", "Reduction of Sn(IV) with n × chloride, at a net charge of −2, to Sn(II), with a proton for each electron", "Reduction of Sn(IV) with 1 × chloride, at a net charge of q, to Sn(II), with a proton for each electron"], "method": "The learned potential OrbMol-v2, with a cheap continuum and corrections from DFT, searched the number of bound waters, the donors, the protons' places, the shape and the conformation. The lowest forms were then relaxed in B3LYP-D4 by PySCF, in C-PCM water with SMD's radii, with def2-SVP on H to F, def2-TZVP on heavier atoms (less the main groups' f functions), and diffuse functions on N, chalcogens and halogens.", "no_result": "No stable form of Sn(II) with 1 × chloride, at a net charge of −2, was found. As DFT relaxed it: in 7 attempts, a ligand came off the centre. That doesn't show that there is none.", "run_times": ["a search by a learned potential (OrbMol-v2, with a cheap continuum), with single points by B3LYP-D4 in C-PCM water in PySCF, 3 runs (3 to 12 atoms): 18 to 57 s each on 8 vCPUs (AMD EPYC, Intel Xeon).", "relaxation of the likeliest forms by B3LYP-D4 in C-PCM water, in PySCF, 2 runs (11 to 12 atoms): 56 to 349 s each on 8 vCPUs (AMD EPYC).", "a search by a learned potential (OrbMol-v2, with a cheap continuum), with single points and forces by B3LYP-D4 in C-PCM water in PySCF, 2 runs (11 to 12 atoms): 79 to 99 s each on 8 vCPUs (AMD EPYC, Intel Xeon).", "relaxation of the likeliest forms by B3LYP-D4 in C-PCM water, in PySCF, 2 runs (3 to 8 atoms): 17 to 139 s each on 4 vCPUs (AMD EPYC).", "vibrations by B3LYP-D4 in C-PCM water, in PySCF, 2 runs (2 to 3 atoms): 5 to 7 s each on 4 vCPUs (AMD EPYC).", "def2-TZVPD single points in PySCF, in four functionals in SMD water, and in ωB97M-V also in C-PCM and a vacuum, 5 runs (2 to 12 atoms): 5 to 263 s each on 4 vCPUs (AMD EPYC).", "vibrations by B3LYP-D4 in C-PCM water, in PySCF (12 atoms): 96 s on 16 vCPUs (AMD EPYC).", "a search of outer waters by a learned potential (OrbMol-v2, with a cheap continuum) (48 atoms): 414 s on 32 vCPUs (Intel Xeon).", "relaxation with outer waters by B3LYP-D4 in C-PCM water, in PySCF (48 atoms): 605 s on 16 vCPUs (Intel Xeon).", "vibrations with outer waters by B3LYP-D4 in C-PCM water, in PySCF, 2 runs (48 atoms): 1,638 to 1,646 s each on 32 vCPUs (AMD EPYC).", "def2-TZVPD single points in PySCF, in three functionals in SMD water (48 atoms): 825 s on 16 vCPUs (AMD EPYC).", "relaxation by B3LYP-D4 in C-PCM water, in PySCF (2 atoms): 17 s on 4 vCPUs (AMD EPYC)."]}